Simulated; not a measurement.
{"formula": "Y4Au3Si", "space_group": "Pmm2", "property": "orbital make-up of the electronic states", "method": {"name": "r²SCAN, with Löwdin's projections of the states", "program": "our DFT code", "known_error": "In our tests on 61 crystals, our DFT code and VASP agreed within 0.05 eV on a centre and 1 point on a share nine times in ten, but another choice of orbitals often changes a share by 10 to 60% of itself, and typically moves a centre by 0.1 eV, or by 0.3 for an early metal's d and 0.7 for a metal's p."}, "notes": ["Our DFT code projects the states on free atoms' orbitals, made orthogonal by Löwdin's method, and our own script averages over energy, so counts and shares are approximate.", "A shell's centre is the mean energy of the middle 80% of its filled states, over all its element's atoms, and its marks are the means around their 10% and 90% points. Its count includes its share of the bonds, so a formally empty shell has one too.", "Energies are from the Fermi level, and states are counted down to −12 eV, or −17 for Y 4d and Si 3p. A shell may have gaps between its marks, so its centre is a mean and needn't be a level. Weight in a distant band can pull a mark far out, and the centre too.", "Densities of states are of both spins, and are converged to about 5%, except beside narrow peaks and in dips. Those at the Fermi level are averaged over about 0.1 eV, so beside a steep edge they take in its tail.", "The rest of the states lies in shells that aren't named, such as most elements' outer s, or in no orbital, as between the atoms. Most metals' empty p shells aren't projected on, so their neighbours' counts and shares take in part of that weight.", "The d shell of Y is wide enough to take in part of the neighbours' states, so its weight in the filled states and at the Fermi level can be too high.", "These states are calculated without spin–orbit coupling, which would split Au 5d."], "values": {"filled_shells": {"Y 4d": {"electrons_per_atom": 2.0, "centre_eV": -2.32, "lower_mark_eV": -5.9, "upper_mark_eV": -0.2}, "Au 5d": {"electrons_per_atom": 9.5, "centre_eV": -5.2, "lower_mark_eV": -5.9, "upper_mark_eV": -4.3}, "Si 3p": {"electrons_per_atom": 3.3, "centre_eV": -2.16, "lower_mark_eV": -5.3, "upper_mark_eV": -0.6}}, "states_at_the_fermi_level_per_eV_per_atom": 0.56, "mean_states_per_eV_per_atom_in_ranges_from_the_fermi_level": {"−1.5 to 0 eV": 0.59, "−0.3 to 0 eV": 0.75, "0 to 0.3 eV": 0.68, "0 to 1.5 eV": 0.76}, "shares_at_the_fermi_level_percent": {"Y 4d": 65, "Si 3p": 5, "Au 5d": 3, "the rest": 26}, "states_at_the_fermi_level_per_eV_per_atom_of_its_element": {"Y 4d": 0.73, "Au 5d": 0.044, "Si 3p": 0.23}}, "structure": {"cell": {"a": 3.945, "b": 4.348, "c": 11.035}, "sites": [["Y", "1a", 0, 0, 0], ["Y", "1b", 0, 0.5, 0.2732], ["Y", "1c", 0.5, 0, 0.4949], ["Y", "1d", 0.5, 0.5, 0.7799], ["Au", "1a", 0, 0, 0.7278], ["Au", "1b", 0, 0.5, 0.5475], ["Au", "1c", 0.5, 0, 0.2158], ["Si", "1d", 0.5, 0.5, 0.0566]], "relaxed_in": "r²SCAN", "starting_structure": "a guess, made by putting other elements into a known structure and scaling its cell"}, "ground_state": {"method": "r²SCAN", "program": "our DFT code", "energy_above_hull_meV_per_atom": 32, "magnetic_order": "none"}, "notes_on_the_results": {"notes": ["Within 1.5 eV of the Fermi level the density of states, per eV and atom and averaged over about 0.1 eV, is highest (1.00) at +0.95 eV. Within 1.5 eV of the Fermi level it is lowest (0.31) at −1.05 eV."]}, "run_times": {"this_property": ["Our DFT code, r²SCAN single point with density of states (8 atoms, 288 k-points, 1,530-point k-mesh for the density of states): 32 s on 16 vCPUs (AMD EPYC)."]}}